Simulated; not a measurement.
{"material": "I4mm Pb₂ZrTiO₆(110) [perovskite (100)] on Fm-3m NiO(100)", "family": "junctions of semiconductors and insulators", "design": {"substrate": "NiO", "film": "Pb2ZrTiO6", "fit": 1}, "method": "One abrupt interface between two stoichiometric slabs in vacuum, at 0 K, with the film strained to the substrate. Indices are on the axes of each space group's standard setting. Each crystal was relaxed beforehand in r²SCAN+rVV10 in VASP. The learned potential PET-MAD ranked its faces and endings, and with D3 chose the arrangement, and but for magnetic metals and some other magnets set the film's thinning and inner displacements and each slab's far face, which DFT holds as they are. r²SCAN+rVV10 in our DFT code (PAW, 480 eV, dipole correction) relaxed up to 6 Å on each side of the interface, and the same atoms of each slab alone, for up to three pairs of endings. The values are those of the pair with the highest work of separation less the cost of its two cuts, which is the potential's less what the bare slabs gain in DFT. Band edges are those of the unstrained bulk crystals in HSE06, plus any spin–orbit shift, lined up by the atoms' potentials in each slab's middle, and followed to the interface along any field there. The spin–orbit shifts of Pb₂ZrTiO₆ are HSE06's own, on that build. They're how far the whole zone's edges move, against the mean potential, when the coupling is turned on.", "check_against_measurements": {"summary": "The valence offsets were compared with published measurements on 103 pairs, whatever face was measured, and the conduction offsets on 40, many of them derived from measured gaps. They were 0.91 and 0.93 eV off (root mean square). Half of the valence offsets were within 0.38 eV, but 19 missed by over 1 eV, and the worst by 3.9 eV. Sorted afterwards, those with a face that is said to be made neutral by a partly filled plane, or with a warning of a field, did no better than predicting no change, and those with a gap of over 6 eV were about 1.2 eV off. The work and the dipole are unchecked. About a fifth of the library was added after this comparison: most of its magnets, ordered alloys and semimetals, every crystal of over 24 atoms, and those with Pr, Nd or a noble gas.", "properties": {"valence offset": {"bar": "missed, with a mean error in a change of 0.92 eV, against a bar of 0.35 and 1.76 for predicting no change", "least_change_taken_as_resolved": "0.95 eV"}, "conduction offset": {"bar": "missed, with a mean error in a change of 0.70 eV, against a bar of 0.35 and 1.42 for predicting no change", "least_change_taken_as_resolved": "0.95 eV"}}}, "known_limit": "Our DFT code often warns that a k-mesh, which is shifted off Γ, lacks the crystal's symmetry. For 107 bulk crystals with that warning, the HSE06 gaps were within 0.1 eV of VASP's. Its effect on the slabs is untested.", "warnings": ["HSE06 can miss a magnet's gap by over 1 eV. It makes those of iron(III)'s and chromium(III)'s oxides too wide, and those of manganese(II)'s compounds too narrow.", "Pb₂ZrTiO₆ is a small ordered cell, which stands for a crystal whose mixed atoms are usually disordered. Its gap and band edges may differ from a random one's by a few tenths of an eV.", "Nothing tests how far the two crystals would react in time, or whether this interface could be grown. Other faces, endings or oxygen contents can give very different values."], "caution": "Some of these results are doubtful; see the notes after them.", "substrate": {"formula": "NiO", "space_group": "Fm-3m", "lattice_lengths_A": [4.149, 4.149, 4.149], "face": "(100)", "cells_in_the_ending": 1, "outer_planes_before_relaxing": "Ni₂O₂, Ni₂O₂ at 2.1 Å", "on_the_relaxed_bare_face": "each element's outermost atom lies at a depth of 0.0 Å for O and 0.0 Å for Ni", "space_group_note": "The group is that without the spins. The cell was relaxed in a magnetic order of lower symmetry.", "hse06_gap_eV": 4.62, "r2scan_rvv10_gap_without_spin_orbit_coupling_eV": 2.4, "spin_orbit_coupling_included": false, "bare_ionisation_energy_eV": 6.06, "bare_electron_affinity_eV": 1.44}, "film": {"formula": "Pb2ZrTiO6", "space_group": "I4mm", "lattice_lengths_A": [5.683, 5.683, 8.287], "face": "(110)", "cells_in_the_ending": 1, "outer_planes_before_relaxing": "ZrTiO₄, Pb₂O₂ at 2.0 Å", "on_the_relaxed_bare_face": "each element's outermost atom lies at a depth of 0.0 Å for O, 0.1 Å for Zr, 0.2 Å for Ti and 1.6 Å for Pb", "note": "The lattice lengths are the unstrained crystal's, and the bare levels the strained film's.", "hse06_gap_eV": 3.11, "r2scan_rvv10_gap_without_spin_orbit_coupling_eV": 2.58, "spin_orbit_coupling_included": true, "bare_ionisation_energy_eV": 5.84, "bare_electron_affinity_eV": 2.73}, "fit": "1 cell of Pb₂ZrTiO₆(110) on 2 of NiO(100), with [1-1-1] along [01-1], in 34.4 Å² and 122 atoms; the film is strained by +3.2% and +0.1% in the plane and −1.0% along its normal", "values": {"valence_offset_eV": -0.33, "conduction_offset_eV": -1.84, "work_of_separation_J_per_m2": 2.42, "shortest_distance_across_A": 2.07, "interface_dipole_eV": -0.55, "alignment": "staggered (type II), with the lower conduction edge in Pb₂ZrTiO₆ and the higher valence edge in NiO"}, "standard_errors": {}, "definitions": {"valence_offset_eV": "The film's valence edge less the substrate's.", "conduction_offset_eV": "The film's conduction edge less the substrate's.", "work_of_separation_J_per_m2": "The energy to part the interface into two relaxed slabs, with the film still strained.", "shortest_distance_across_A": "The shortest distance between an atom of the substrate and one of the film.", "interface_dipole_eV": "How far joining raises the film's levels against the substrate's, from where a common vacuum level puts them."}, "search": ["the learned potential PET-MAD, with D3's dispersion, relaxed 32 placings of 2 pairs of endings, and has a work of separation of 2.30 J/m² for this one", "NiO ends, before relaxing and in one cell of its face, in Ni₂O₂, Ni₂O₂ at 2.1 Å", "Pb₂ZrTiO₆ ends, before relaxing and in one cell of its face, in ZrTiO₄, Pb₂O₂ at 2.0 Å", "Pb₂ZrTiO₆'s indices are on its ordered cell's axes, and its (110) is the (100) face of its parent perovskite", "the potential has no spin, and was given Mg in place of Ni"], "other_endings": ["in the same DFT with Pb₂ZrTiO₆ ending in Pb₂O₂, ZrTiO₄ at 2.1 Å, which ranks 1.35 J/m² behind: valence offset −0.51 eV, conduction offset −2.02 eV, dipole −0.94 eV and work of separation 1.07 J/m², with a bare ionisation energy of 5.63 eV for Pb₂ZrTiO₆ and O–Ni nearest across (its joined cell's furthest atom, of Pb, moved 0.50 Å)"], "bonding": "shortest distance across 2.07 Å (Ti–O, the film's atom first); contacts within 1.17 times their covalent radii and 0.7 Å of both atoms' shortest: Ti–O 2.9 per nm² at 2.07 Å, O–Ni 11.6 per nm² at 2.09–2.11 Å, Zr–O 2.9 per nm² at 2.15 Å", "magnetism": ["bulk NiO is antiferromagnetic, with 1.6 µB on Ni, which came lowest from 3 collinear starts in VASP's r²SCAN before it was relaxed, by 170 meV for each magnetic atom; longer and non-collinear orders weren't tried, and the real crystal's may differ", "in our DFT code's spheres, which differ from VASP's, its magnetic atoms nearest the interface have 1.6 µB on Ni, against 1.6 µB on Ni at the bare face; inside the slab they have 1.6 µB on Ni", "NiO's cells are counted as magnetic ones, and its slab's moments needn't cancel", "with spins started as in the bulk, the joined cell has 0.0 µB, and its parts 0.0"], "moments_of_the_structures_atoms_bohr_magnetons": [1.56, 0.06, -1.56, -0.06, 1.58, -0.03, -1.58, 0.03, 1.56, -0.0, -1.56, -0.0, 1.57, -0.0, -1.57, 0.0, 1.57, 0.0, -1.57, 0.0, 1.57, 0.0, -1.57, -0.0, 1.57, -0.01, -1.57, -0.01, 1.56, 0.01, -1.59, -0.01, 1.57, -0.04, -1.57, 0.07, 1.56, 0.06, -1.56, -0.06, 1.58, -0.03, -1.58, 0.03, 1.56, 0.0, -1.56, 0.0, 1.57, -0.0, -1.57, 0.0, 1.57, -0.0, -1.57, -0.0, 1.57, 0.0, -1.57, -0.0, 1.57, 0.02, -1.57, 0.01, 1.58, 0.01, -1.56, -0.01, 1.57, -0.07, -1.57, 0.04, 0.0, -0.0, -0.0, 0.0, -0.0, -0.0, 0.0, 0.0, -0.0, 0.0, 0.0, -0.0, -0.0, 0.0, 0.0, -0.0, 0.0, 0.0, 0.0, 0.0, 0.0, -0.0, -0.0, -0.0, -0.0, 0.0, -0.0, 0.0, -0.0, 0.0, 0.0, 0.0, -0.0, -0.0, 0.0, -0.0, -0.0, 0.0, 0.0, -0.0, -0.0, 0.0, -0.0, 0.0, -0.0, 0.01, -0.04, 0.04, 0.04, -0.04], "structure": {"cell_A": [[0.0, 5.862, 0.0], [-5.873, 0.0, 0.0], [0.0, 0.0, 50.4]], "symbols": "Ni O Ni O Ni O Ni O Ni O Ni O Ni O Ni O Ni O Ni O Ni O Ni O Ni O Ni O Ni O Ni O Ni O Ni O Ni O Ni O Ni O Ni O Ni O Ni O Ni O Ni O Ni O Ni O Ni O Ni O Ni O Ni O Ni O Ni O Ni O Ni O O Pb Pb O Zr Ti O O O O O Pb Pb O Zr Ti O O O O O Pb Pb O Zr Ti O O O O O Pb Pb O Zr Ti O O O O O Pb Pb O Zr Ti O O O O", "substrate_atoms": 72, "positions_from_the_learned_potential_A": [[-2.94, 5.84, 6.76], [-1.47, 1.44, 6.75], [-2.94, 2.91, 6.76], [-1.47, 4.37, 6.75], [-1.47, 1.44, 8.86], [-2.94, 2.91, 8.88], [-1.47, 4.37, 8.86], [-2.94, 5.84, 8.88], [-2.94, 2.91, 10.96], [-1.47, 4.37, 10.98], [-2.94, 5.84, 10.96], [-1.47, 1.44, 10.98], [-1.47, 4.37, 13.07], [-2.94, 5.84, 13.07], [-1.47, 1.44, 13.07], [-2.94, 2.91, 13.07], [-2.94, 5.84, 15.15], [-1.47, 1.45, 15.15], [-2.94, 2.91, 15.15], [-1.47, 4.38, 15.15], [-1.47, 1.45, 17.22], [-2.94, 2.92, 17.22], [-1.47, 4.38, 17.22], [-2.94, 5.85, 17.22], [-2.94, 2.92, 19.34], [-1.47, 4.38, 19.3], [-2.93, 5.85, 19.34], [-1.47, 1.45, 19.31], [-1.47, 4.38, 21.44], [-2.93, 5.84, 21.41], [-1.47, 1.45, 21.43], [-2.94, 2.92, 21.42], [-2.94, 5.84, 23.56], [-1.46, 1.45, 23.64], [-2.96, 2.93, 23.59], [-1.46, 4.38, 23.43], [-0.0, 5.84, 6.76], [-4.41, 1.44, 6.75], [-0.0, 2.91, 6.76], [-4.41, 4.37, 6.75], [-4.41, 1.44, 8.86], [-0.0, 2.91, 8.88], [-4.41, 4.37, 8.86], [-0.0, 5.84, 8.88], [-0.0, 2.91, 10.96], [-4.41, 4.37, 10.98], [-0.0, 5.84, 10.96], [-4.41, 1.44, 10.98], [-4.4, 4.37, 13.07], [-5.87, 5.84, 13.07], [-4.4, 1.44, 13.07], [-5.87, 2.91, 13.07], [-5.87, 5.84, 15.15], [-4.4, 1.45, 15.15], [-5.87, 2.91, 15.15], [-4.4, 4.38, 15.15], [-4.4, 1.45, 17.22], [-5.87, 2.92, 17.22], [-4.4, 4.38, 17.22], [-5.87, 5.85, 17.22], [-5.87, 2.92, 19.34], [-4.4, 4.38, 19.31], [-0.0, 5.85, 19.34], [-4.4, 1.45, 19.3], [-4.4, 4.38, 21.42], [-5.87, 5.85, 21.41], [-4.4, 1.45, 21.44], [-5.87, 2.92, 21.42], [-5.87, 5.84, 23.56], [-4.4, 1.45, 23.42], [-5.84, 2.93, 23.59], [-4.4, 4.39, 23.67], [-1.22, 1.82, 43.65], [-1.96, 4.14, 43.54], [-4.83, 1.73, 43.58], [-4.28, 4.02, 43.53], [-1.58, 1.35, 41.68], [-4.55, 4.4, 41.71], [-2.63, 3.1, 41.61], [-0.05, 5.61, 41.76], [-3.03, 5.81, 41.74], [-5.52, 2.66, 41.57], [-4.24, 4.25, 39.73], [-4.73, 1.6, 39.58], [-1.84, 4.38, 39.66], [-1.31, 1.4, 39.61], [-4.51, 4.47, 37.68], [-1.56, 1.52, 37.68], [-0.02, 5.84, 37.68], [-2.85, 2.81, 37.68], [-5.82, 2.77, 37.68], [-2.81, 5.77, 37.68], [-1.35, 1.32, 35.76], [-1.74, 4.63, 35.69], [-4.67, 1.7, 35.69], [-4.29, 4.25, 35.63], [-1.57, 1.53, 33.7], [-4.5, 4.45, 33.7], [-2.95, 2.91, 33.7], [-5.79, 5.74, 33.7], [-2.88, 5.7, 33.7], [-5.75, 2.84, 33.7], [-4.29, 4.25, 31.78], [-4.67, 1.7, 31.71], [-1.74, 4.63, 31.71], [-1.36, 1.32, 31.65], [-4.46, 4.46, 29.74], [-1.51, 1.61, 29.76], [-0.08, 5.75, 29.67], [-2.85, 2.83, 29.72], [-5.86, 2.78, 29.76], [-2.83, 5.74, 29.74], [-1.47, 1.29, 27.81], [-1.5, 4.73, 27.96], [-4.41, 1.79, 27.36], [-4.37, 4.25, 27.64], [-1.47, 1.55, 25.83], [-4.4, 4.57, 25.81], [-3.0, 2.89, 25.7], [-5.8, 5.8, 25.69], [-2.99, 5.8, 25.69], [-5.8, 2.89, 25.71]], "relaxed_positions_A": [[-2.94, 5.84, 6.76], [-1.47, 1.44, 6.75], [-2.94, 2.91, 6.76], [-1.47, 4.37, 6.75], [-1.47, 1.44, 8.86], [-2.94, 2.91, 8.88], [-1.47, 4.37, 8.86], [-2.94, 5.84, 8.88], [-2.94, 2.91, 10.96], [-1.47, 4.37, 10.98], [-2.94, 5.84, 10.96], [-1.47, 1.44, 10.98], [-1.47, 4.37, 13.07], [-2.94, 5.84, 13.07], [-1.47, 1.44, 13.07], [-2.94, 2.91, 13.07], [-2.94, 5.84, 15.15], [-1.47, 1.45, 15.15], [-2.94, 2.91, 15.15], [-1.47, 4.38, 15.15], [-1.47, 1.45, 17.22], [-2.94, 2.92, 17.22], [-1.47, 4.38, 17.22], [-2.94, 5.85, 17.22], [-2.94, 2.91, 19.32], [-1.47, 4.38, 19.3], [-2.93, 5.85, 19.32], [-1.47, 1.45, 19.32], [-1.47, 4.38, 21.41], [-2.94, 5.84, 21.42], [-1.47, 1.45, 21.4], [-2.94, 2.92, 21.42], [-2.94, 5.83, 23.52], [-1.46, 1.44, 23.51], [-2.96, 2.92, 23.52], [-1.46, 4.37, 23.4], [-0.0, 5.84, 6.76], [-4.41, 1.44, 6.75], [-0.0, 2.91, 6.76], [-4.41, 4.37, 6.75], [-4.41, 1.44, 8.86], [-0.0, 2.91, 8.88], [-4.41, 4.37, 8.86], [-0.0, 5.84, 8.88], [-0.0, 2.91, 10.96], [-4.41, 4.37, 10.98], [-0.0, 5.84, 10.96], [-4.41, 1.44, 10.98], [-4.4, 4.37, 13.07], [-5.87, 5.84, 13.07], [-4.4, 1.44, 13.07], [-5.87, 2.91, 13.07], [-5.87, 5.84, 15.15], [-4.4, 1.45, 15.15], [-5.87, 2.91, 15.15], [-4.4, 4.38, 15.15], [-4.4, 1.45, 17.22], [-5.87, 2.92, 17.22], [-4.4, 4.38, 17.22], [-5.87, 5.85, 17.22], [-5.87, 2.91, 19.32], [-4.4, 4.38, 19.32], [0.0, 5.85, 19.32], [-4.4, 1.45, 19.3], [-4.4, 4.38, 21.4], [-5.87, 5.84, 21.42], [-4.4, 1.45, 21.4], [-5.86, 2.92, 21.42], [-5.87, 5.83, 23.52], [-4.4, 1.44, 23.39], [-5.85, 2.92, 23.53], [-4.4, 4.38, 23.61], [-1.22, 1.84, 43.53], [-1.96, 4.15, 43.42], [-4.83, 1.75, 43.46], [-4.28, 4.03, 43.41], [-1.58, 1.37, 41.56], [-4.55, 4.41, 41.59], [-2.63, 3.11, 41.5], [-0.05, 5.62, 41.64], [-3.03, 5.82, 41.62], [-5.52, 2.67, 41.45], [-4.24, 4.27, 39.62], [-4.73, 1.61, 39.46], [-1.84, 4.39, 39.54], [-1.31, 1.42, 39.49], [-4.51, 4.48, 37.56], [-1.56, 1.53, 37.56], [-0.02, 5.86, 37.56], [-2.85, 2.82, 37.56], [-5.81, 2.78, 37.56], [-2.81, 5.78, 37.56], [-1.35, 1.33, 35.64], [-1.74, 4.64, 35.57], [-4.67, 1.71, 35.57], [-4.29, 4.26, 35.51], [-1.57, 1.55, 33.58], [-4.49, 4.47, 33.58], [-2.95, 2.92, 33.58], [-5.79, 5.75, 33.58], [-2.88, 5.71, 33.58], [-5.75, 2.85, 33.58], [-4.29, 4.26, 31.66], [-4.67, 1.71, 31.6], [-1.74, 4.64, 31.59], [-1.35, 1.33, 31.53], [-4.47, 4.48, 29.61], [-1.5, 1.61, 29.63], [-0.08, 5.78, 29.56], [-2.86, 2.83, 29.62], [-5.85, 2.78, 29.65], [-2.83, 5.76, 29.64], [-1.49, 1.32, 27.67], [-1.52, 4.76, 27.75], [-4.41, 1.79, 27.32], [-4.36, 4.26, 27.53], [-1.47, 1.59, 25.66], [-4.41, 4.57, 25.67], [-3.0, 2.92, 25.61], [-5.81, 5.82, 25.63], [-2.98, 5.81, 25.63], [-5.8, 2.93, 25.63]], "largest_force_eV_per_A": 0.075}, "notes_on_the_results": {"warnings": ["The comparison with measurements had no search of the whole zone, and took every spin–orbit shift from r²SCAN, so it doesn't test how the edges of Pb₂ZrTiO₆ are found here."]}, "run_times": ["structure search with the learned potential PET-MAD and D3 (122 atoms): 322 s on 16 vCPUs (Intel Xeon).", "r²SCAN+rVV10 potentials and edges of a bulk crystal in our DFT code, 2 runs (4 to 10 atoms): 7 s each on 16 vCPUs (AMD EPYC).", "HSE06 band edges of a bulk crystal in our DFT code, 2 runs (4 to 10 atoms): 9 to 39 s each on 16 vCPUs (AMD EPYC, Intel Xeon).", "r²SCAN+rVV10 relaxation of a slab in our DFT code, 5 runs (50 to 122 atoms): 88 to 3,194 s each on 16 vCPUs (Intel Xeon).", "r²SCAN+rVV10 single point of a slab in our DFT code, 5 runs (50 to 122 atoms): 25 to 371 s each on 16 vCPUs (Intel Xeon).", "HSE06 band edges of NiO, at listed points and over the zone, in our DFT code (4 atoms): 10 s on 16 vCPUs (AMD EPYC).", "HSE06 band edges of Pb₂ZrTiO₆, at listed points and over the zone, in our DFT code (10 atoms): 21 s on 16 vCPUs (AMD EPYC).", "HSE06 band edges of Pb₂ZrTiO₆ over the zone, without and with spin–orbit coupling, each started from r²SCAN, in our DFT code (10 atoms): 351 s on 16 vCPUs (Intel Xeon)."]}